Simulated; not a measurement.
{"material": "P-6m2 MoP(0001) on I4mm BaSrTi₂O₆(100) [perovskite (110)]", "family": "metals on semiconductors and insulators", "design": {"substrate": "BaSrTi2O6", "film": "MoP", "fit": 1}, "method": "One abrupt interface between two stoichiometric slabs in vacuum, at 0 K, with the film strained to the substrate. Indices are on the axes of each space group's standard setting. Each crystal was relaxed beforehand in r²SCAN+rVV10 in VASP. The learned potential PET-MAD ranked its faces and endings, and with D3 chose the arrangement, and but for magnetic metals and some other magnets set the film's thinning and inner displacements and each slab's far face, which DFT holds as they are. r²SCAN+rVV10 in our DFT code (PAW, 480 eV, dipole correction) relaxed up to 6 Å on each side of the interface, and the same atoms of each slab alone, for up to three pairs of endings. The values are those of the pair with the highest work of separation less the cost of its two cuts, which is the potential's less what the bare slabs gain in DFT. Band edges are those of the unstrained bulk crystals in HSE06, plus any spin–orbit shift from r²SCAN in VASP, lined up by the atoms' potentials in each slab's middle, and followed to the interface along any field there.", "check_against_measurements": {"summary": "The barriers were compared with published measurements on 249 pairs, whatever face was measured and with a pair's two barriers related by its measured gap, and were 0.45 eV off for electrons and 0.53 for holes (root mean square), with the largest misses on wide gaps. Their differences between two substrates under one metal beat predicting none, though for electrons only narrowly without the gaps of over 5 eV, but those between two metals on one substrate didn't: they were 0.44 eV off against 0.38, though 70% of those measured at 0.2 eV or more had the right sign. The works were compared with those of 62 pairs, mostly from liquid drops on ceramics or glass and then raised by 28% (the median by which the solid metals' calculated surface energies exceed their liquids' measured surface tensions), and were 0.76 J/m² too high on average, most of all on nitrides, SiC and diamond, and their differences were worse than predicting none (1.04 against 0.54 J/m²). The dipole is unchecked. Where two metals' barriers were calculated to differ by 0.65 eV or more, the measured difference was typically a third of that, so a ranking of metals is the calculation's, and may not hold in real contacts. The 25 electron barriers that were calculated at 0.6 eV or less, with 1.5 eV or more for holes, were 0.5 eV too low on average. About a fifth of the library was added after this comparison: most of its magnets, ordered alloys and semimetals, every crystal of over 24 atoms, and those with Pr, Nd or a noble gas. Eleven electron barriers with those metals, seven of them Cr's, were then 0.77 eV off, or 0.43 without Cr on BN, which was 2.2 eV too low. Three more were stopped unfinished.", "properties": {"electron barrier": {"bar": "missed, with an error in a change of substrate of 0.63 eV, against a bar of 0.40 and 1.31 for predicting no change", "least_change_taken_as_resolved": "0.65 eV"}, "hole barrier": {"bar": "missed, with an error in a change of substrate of 0.80 eV, against a bar of 0.40 and 1.71 for predicting no change", "least_change_taken_as_resolved": "0.8 eV"}}, "failed": {"a barrier's change between two metals on one substrate": "an error of 0.44 eV, against a bar of 0.40 and 0.38 for predicting no change", "work of separation": "an error in a change of 1.04 J/m², against a bar of 0.45 and 0.54 for predicting no change"}}, "known_limit": "Against measurements of liquid metals on crystals with a gap, this method's works of separation did worse than predicting no change. They are those of ideal, clean faces, and can be many times the measured ones, above all on diamond, SiC and nitrides. Our DFT code often warns that a k-mesh, which is shifted off Γ, lacks the crystal's symmetry. For 107 bulk crystals with that warning, the HSE06 gaps were within 0.1 eV of VASP's. Its effect on the slabs is untested.", "warnings": ["BaSrTi₂O₆ is a small ordered cell, which stands for a crystal whose mixed atoms are usually disordered. Its gap and band edges may differ from a random one's by a few tenths of an eV.", "Nothing tests how far the two crystals would react in time, or whether this interface could be grown. Other faces, endings or oxygen contents can give very different values."], "caution": "Some of these results are doubtful; see the notes after them.", "substrate": {"formula": "BaSrTi2O6", "space_group": "I4mm", "lattice_lengths_A": [5.577, 5.577, 7.928], "face": "(100)", "cells_in_the_ending": 1, "outer_planes_before_relaxing": "O₂, BaSrTi₂O₂ at 1.4 Å, O₄ at 2.8 Å (the cut goes through a plane of O₄, and leaves it partly filled, with O₂)", "on_the_relaxed_bare_face": "each element's outermost atom lies at a depth of 0.0 Å for O, 0.9 Å for Ba, 1.1 Å for Sr and 1.2 Å for Ti", "hse06_gap_eV": 3.31, "r2scan_rvv10_gap_without_spin_orbit_coupling_eV": 2.23, "spin_orbit_coupling_included": true, "bare_ionisation_energy_eV": 7.02, "bare_electron_affinity_eV": 3.72}, "film": {"formula": "MoP", "space_group": "P-6m2", "lattice_lengths_A": [3.229, 3.229, 3.18], "face": "(0001)", "cells_in_the_ending": 1, "outer_planes_before_relaxing": "Mo, P at 1.6 Å", "on_the_relaxed_bare_face": "each element's outermost atom lies at a depth of 0.0 Å for Mo and 1.4 Å for P", "note": "The lattice lengths are the unstrained crystal's, and the bare levels the strained film's.", "bare_work_function_eV": 4.26}, "fit": "10 cells of MoP(0001) on 2 of BaSrTi₂O₆(100), with [10-10] along [010], in 88.4 Å² and 220 atoms; the film is strained by −0.3% and −1.8% in the plane and +0.7% along its normal", "values": {"electron_barrier_eV": 0.09, "hole_barrier_eV": 3.22, "work_of_separation_J_per_m2": 1.91, "shortest_distance_across_A": 1.96, "interface_dipole_eV": 0.46}, "standard_errors": {"electron_barrier_eV": 0.2, "hole_barrier_eV": 0.2, "interface_dipole_eV": 0.2}, "definitions": {"electron_barrier_eV": "The substrate's conduction edge less the Fermi level.", "hole_barrier_eV": "The Fermi level less the substrate's valence edge.", "work_of_separation_J_per_m2": "The energy to part the interface into two relaxed slabs, with the film still strained.", "shortest_distance_across_A": "The shortest distance between an atom of the substrate and one of the film.", "interface_dipole_eV": "How far joining raises the film's levels against the substrate's, from where a common vacuum level puts them.", "standard_errors": "Rough allowances for tied endings, a field in a slab, charge in r²SCAN's bands or a semimetal's gap on the k-mesh. They aren't statistical, and leave out the method's own error."}, "search": ["the learned potential PET-MAD, with D3's dispersion, relaxed 32 placings of 2 pairs of endings, and has a work of separation of 2.04 J/m² for this one", "BaSrTi₂O₆ ends, before relaxing and in one cell of its face, in O₂, BaSrTi₂O₂ at 1.4 Å, O₄ at 2.8 Å (the cut goes through a plane of O₄, and leaves it partly filled, with O₂)", "MoP ends, before relaxing and in one cell of its face, in Mo, P at 1.6 Å", "BaSrTi₂O₆'s indices are on its ordered cell's axes, and its (100) is the (110) face of its parent perovskite"], "other_endings": ["in the same DFT with MoP ending in P, Mo at 1.6 Å, which ranks 0.15 J/m² behind: electron barrier 0.08 eV, hole barrier 3.22 eV, dipole +2.10 eV and work of separation 1.75 J/m², with a bare work function of 5.90 eV for MoP and P–O nearest across (its joined cell's furthest atom, of O, moved 0.56 Å; less sure, for charge in r²SCAN's own bands)"], "bonding": "shortest distance across 1.96 Å (Mo–O, the film's atom first); contacts within 1.17 times their covalent radii and 0.7 Å of both atoms' shortest: Mo–O 12.4 per nm² at 1.96–2.50 Å", "structure": {"cell_A": [[5.577, 0.0, 0.0], [0.0, 15.856, 0.0], [0.0, 0.0, 44.8]], "symbols": "O O Ba Sr Ti Ti O O O O O O Ba Sr Ti Ti O O O O O O Ba Sr Ti Ti O O O O O O Ba Sr Ti Ti O O O O O O Ba Sr Ti Ti O O O O O O Ba Sr Ti Ti O O O O O O Ba Sr Ti Ti O O O O O O Ba Sr Ti Ti O O O O O O Ba Sr Ti Ti O O O O O O Ba Sr Ti Ti O O O O O O Ba Sr Ti Ti O O O O O O Ba Sr Ti Ti O O O O O O Ba Sr Ti Ti O O O O O O Ba Sr Ti Ti O O O O P Mo P Mo P Mo P Mo P Mo P Mo P Mo P Mo P Mo P Mo P Mo P Mo P Mo P Mo P Mo P Mo P Mo P Mo P Mo P Mo P Mo P Mo P Mo P Mo P Mo P Mo P Mo P Mo P Mo P Mo P Mo P Mo P Mo P Mo P Mo P Mo P Mo P Mo P Mo P Mo", "substrate_atoms": 140, "positions_from_the_learned_potential_A": [[1.21, 2.05, 6.54], [4.34, 5.78, 6.53], [5.57, 7.88, 7.46], [5.55, 3.92, 7.71], [3.04, 5.9, 7.7], [2.51, 1.96, 7.7], [2.77, 7.87, 7.58], [2.8, 3.89, 7.69], [4.06, 5.95, 9.19], [1.21, 5.86, 8.89], [1.5, 1.87, 9.18], [4.34, 1.91, 8.91], [2.77, 3.93, 10.46], [2.8, 7.92, 10.45], [5.52, 1.98, 10.42], [0.05, 5.98, 10.42], [5.57, 3.87, 10.42], [0.02, 7.84, 10.43], [1.4, 1.91, 11.82], [4.18, 1.91, 11.82], [4.19, 5.87, 11.83], [1.39, 5.87, 11.83], [0.0, 7.89, 13.22], [0.0, 3.95, 13.22], [2.79, 5.95, 13.22], [2.79, 1.98, 13.22], [2.79, 7.84, 13.22], [2.79, 3.88, 13.22], [4.19, 5.87, 14.61], [1.39, 5.87, 14.61], [1.4, 1.91, 14.62], [4.18, 1.91, 14.62], [2.79, 3.93, 16.01], [2.79, 7.92, 16.01], [0.0, 1.98, 16.01], [0.0, 5.95, 16.01], [0.0, 3.88, 16.01], [0.0, 7.84, 16.01], [1.4, 1.91, 17.4], [4.18, 1.91, 17.4], [4.19, 5.87, 17.41], [1.39, 5.87, 17.41], [0.0, 7.89, 18.8], [0.0, 3.95, 18.8], [2.79, 5.95, 18.8], [2.79, 1.98, 18.8], [2.79, 7.84, 18.8], [2.79, 3.88, 18.8], [4.15, 5.9, 20.29], [1.37, 5.88, 20.24], [1.43, 1.9, 20.26], [4.2, 1.92, 20.21], [2.79, 3.91, 21.6], [2.79, 7.92, 21.54], [5.57, 1.91, 21.55], [0.03, 5.88, 21.59], [5.57, 3.88, 21.6], [0.01, 7.86, 21.67], [1.37, 1.87, 23.12], [4.12, 1.87, 22.97], [4.21, 5.74, 23.23], [1.35, 5.77, 23.06], [5.55, 7.93, 24.31], [0.05, 3.83, 24.24], [2.76, 6.02, 24.37], [2.85, 1.9, 24.38], [2.77, 7.86, 24.18], [2.64, 3.75, 24.75], [1.2, 6.06, 25.88], [4.42, 2.05, 25.62], [1.21, 9.98, 6.54], [4.34, 13.71, 6.53], [5.57, 15.81, 7.46], [5.55, 11.84, 7.71], [3.04, 13.82, 7.7], [2.51, 9.89, 7.7], [2.77, 15.79, 7.58], [2.8, 11.82, 7.69], [4.06, 13.88, 9.19], [1.21, 13.79, 8.89], [1.5, 9.79, 9.18], [4.34, 9.83, 8.91], [2.77, 11.86, 10.46], [2.8, 15.84, 10.45], [5.52, 9.91, 10.42], [0.05, 13.91, 10.42], [5.57, 11.8, 10.42], [0.02, 15.77, 10.43], [1.4, 9.84, 11.82], [4.18, 9.84, 11.82], [4.19, 13.8, 11.83], [1.39, 13.8, 11.83], [0.0, 15.82, 13.22], [0.0, 11.88, 13.22], [2.79, 13.88, 13.22], [2.79, 9.91, 13.22], [2.79, 15.77, 13.22], [2.79, 11.81, 13.22], [4.19, 13.8, 14.61], [1.39, 13.8, 14.61], [1.4, 9.84, 14.62], [4.18, 9.84, 14.62], [2.79, 11.86, 16.01], [2.79, 15.85, 16.01], [0.0, 9.91, 16.01], [0.0, 13.88, 16.01], [0.0, 11.81, 16.01], [0.0, 15.77, 16.01], [1.4, 9.84, 17.4], [4.18, 9.84, 17.4], [4.19, 13.8, 17.41], [1.39, 13.8, 17.41], [0.0, 15.82, 18.8], [0.0, 11.88, 18.8], [2.79, 13.88, 18.8], [2.79, 9.91, 18.8], [2.79, 15.77, 18.8], [2.79, 11.81, 18.8], [4.16, 13.83, 20.25], [1.37, 13.82, 20.19], [1.45, 9.82, 20.28], [4.22, 9.85, 20.2], [2.78, 11.86, 21.57], [2.79, 15.81, 21.48], [5.54, 9.89, 21.58], [0.01, 13.84, 21.55], [0.0, 11.86, 21.58], [5.57, 15.8, 21.59], [1.33, 10.01, 23.18], [4.15, 9.91, 22.94], [4.23, 13.84, 23.11], [1.48, 13.88, 22.93], [0.01, 15.78, 24.33], [5.51, 11.88, 24.22], [2.75, 13.85, 24.37], [2.81, 9.94, 24.39], [2.78, 15.78, 24.79], [2.93, 11.91, 24.67], [1.21, 13.57, 25.52], [4.36, 9.91, 25.61], [1.05, 15.61, 38.27], [2.91, 15.61, 36.65], [1.05, 15.61, 35.06], [2.9, 15.61, 33.45], [1.03, 15.61, 31.81], [2.87, 15.62, 30.22], [0.98, 15.65, 28.56], [2.72, 15.68, 27.0], [1.05, 2.92, 38.27], [2.91, 2.92, 36.65], [1.05, 2.93, 35.06], [2.9, 2.93, 33.45], [1.06, 2.9, 31.85], [2.94, 2.92, 30.23], [1.15, 2.98, 28.59], [3.01, 3.1, 26.9], [3.84, 1.34, 38.27], [0.12, 1.34, 36.65], [3.84, 1.34, 35.06], [0.12, 1.34, 33.45], [3.84, 1.32, 31.83], [0.1, 1.35, 30.24], [3.77, 1.33, 28.52], [0.09, 1.54, 27.14], [1.05, 6.1, 38.27], [2.91, 6.1, 36.65], [1.05, 6.1, 35.06], [2.9, 6.1, 33.45], [1.06, 6.09, 31.87], [2.97, 6.1, 30.32], [1.12, 6.1, 28.86], [2.84, 6.1, 27.21], [3.84, 4.51, 38.27], [0.12, 4.51, 36.65], [3.84, 4.51, 35.06], [0.12, 4.51, 33.45], [3.85, 4.49, 31.88], [0.12, 4.48, 30.32], [3.91, 4.53, 28.6], [0.28, 4.68, 27.24], [1.05, 9.27, 38.27], [2.91, 9.27, 36.65], [1.05, 9.27, 35.06], [2.9, 9.27, 33.45], [1.06, 9.29, 31.86], [2.92, 9.28, 30.28], [1.11, 9.24, 28.65], [3.04, 9.27, 27.1], [3.84, 7.68, 38.27], [0.12, 7.68, 36.65], [3.84, 7.69, 35.06], [0.12, 7.69, 33.45], [3.84, 7.7, 31.88], [0.12, 7.7, 30.34], [3.9, 7.67, 28.63], [0.28, 7.53, 27.28], [1.05, 12.44, 38.27], [2.91, 12.44, 36.65], [1.05, 12.44, 35.06], [2.9, 12.44, 33.45], [1.03, 12.46, 31.82], [2.86, 12.46, 30.19], [0.95, 12.37, 28.56], [2.62, 12.49, 26.85], [3.84, 10.85, 38.27], [0.12, 10.85, 36.65], [3.84, 10.86, 35.06], [0.12, 10.86, 33.45], [3.83, 10.88, 31.84], [0.08, 10.85, 30.26], [3.76, 10.92, 28.57], [0.02, 10.59, 27.16], [3.84, 14.02, 38.27], [0.12, 14.02, 36.65], [3.84, 14.03, 35.06], [0.12, 14.03, 33.45], [3.83, 14.04, 31.81], [0.07, 14.03, 30.23], [3.72, 14.04, 28.43], [0.15, 14.0, 27.15]], "relaxed_positions_A": [[1.21, 2.05, 6.54], [4.34, 5.78, 6.53], [5.57, 7.88, 7.46], [5.55, 3.92, 7.71], [3.04, 5.9, 7.7], [2.51, 1.96, 7.7], [2.77, 7.87, 7.58], [2.8, 3.89, 7.69], [4.06, 5.95, 9.19], [1.21, 5.86, 8.89], [1.5, 1.87, 9.18], [4.34, 1.91, 8.91], [2.77, 3.93, 10.46], [2.8, 7.92, 10.45], [5.52, 1.98, 10.42], [0.05, 5.98, 10.42], [5.57, 3.87, 10.42], [0.02, 7.84, 10.43], [1.4, 1.91, 11.82], [4.18, 1.91, 11.82], [4.19, 5.87, 11.83], [1.39, 5.87, 11.83], [0.0, 7.89, 13.22], [0.0, 3.95, 13.22], [2.79, 5.95, 13.22], [2.79, 1.98, 13.22], [2.79, 7.84, 13.22], [2.79, 3.88, 13.22], [4.19, 5.87, 14.61], [1.39, 5.87, 14.61], [1.4, 1.91, 14.62], [4.18, 1.91, 14.62], [2.79, 3.93, 16.01], [2.79, 7.92, 16.01], [0.0, 1.98, 16.01], [0.0, 5.95, 16.01], [0.0, 3.88, 16.01], [0.0, 7.84, 16.01], [1.4, 1.91, 17.4], [4.18, 1.91, 17.4], [4.19, 5.87, 17.41], [1.39, 5.87, 17.41], [0.0, 7.89, 18.8], [0.0, 3.95, 18.8], [2.79, 5.95, 18.8], [2.79, 1.98, 18.8], [2.79, 7.84, 18.8], [2.79, 3.88, 18.8], [4.15, 5.9, 20.28], [1.37, 5.88, 20.23], [1.44, 1.9, 20.26], [4.22, 1.94, 20.19], [2.79, 3.91, 21.6], [2.8, 7.92, 21.55], [5.56, 1.92, 21.53], [0.03, 5.89, 21.58], [5.58, 3.88, 21.61], [0.02, 7.86, 21.67], [1.4, 1.88, 23.16], [4.13, 1.88, 22.96], [4.21, 5.77, 23.19], [1.36, 5.79, 23.05], [5.58, 7.9, 24.31], [0.02, 3.86, 24.22], [2.76, 5.98, 24.36], [2.87, 1.93, 24.39], [2.79, 7.88, 24.24], [2.74, 3.79, 24.68], [1.31, 5.95, 25.9], [4.51, 2.05, 25.61], [1.21, 9.98, 6.54], [4.34, 13.71, 6.53], [5.57, 15.81, 7.46], [5.55, 11.84, 7.71], [3.04, 13.82, 7.7], [2.51, 9.89, 7.7], [2.77, 15.79, 7.58], [2.8, 11.82, 7.69], [4.06, 13.88, 9.19], [1.21, 13.79, 8.89], [1.5, 9.79, 9.18], [4.34, 9.83, 8.91], [2.77, 11.86, 10.46], [2.8, 15.84, 10.45], [5.52, 9.91, 10.42], [0.05, 13.91, 10.42], [5.57, 11.8, 10.42], [0.02, 15.77, 10.43], [1.4, 9.84, 11.82], [4.18, 9.84, 11.82], [4.19, 13.8, 11.83], [1.39, 13.8, 11.83], [0.0, 15.82, 13.22], [0.0, 11.88, 13.22], [2.79, 13.88, 13.22], [2.79, 9.91, 13.22], [2.79, 15.77, 13.22], [2.79, 11.81, 13.22], [4.19, 13.8, 14.61], [1.39, 13.8, 14.61], [1.4, 9.84, 14.62], [4.18, 9.84, 14.62], [2.79, 11.86, 16.01], [2.79, 15.85, 16.01], [0.0, 9.91, 16.01], [0.0, 13.88, 16.01], [0.0, 11.81, 16.01], [0.0, 15.77, 16.01], [1.4, 9.84, 17.4], [4.18, 9.84, 17.4], [4.19, 13.8, 17.41], [1.39, 13.8, 17.41], [0.0, 15.82, 18.8], [0.0, 11.88, 18.8], [2.79, 13.88, 18.8], [2.79, 9.91, 18.8], [2.79, 15.77, 18.8], [2.79, 11.81, 18.8], [4.14, 13.83, 20.24], [1.35, 13.81, 20.16], [1.45, 9.82, 20.28], [4.22, 9.85, 20.2], [2.78, 11.86, 21.57], [2.78, 15.79, 21.5], [5.56, 9.89, 21.57], [-0.02, 13.84, 21.56], [-0.0, 11.86, 21.57], [5.56, 15.81, 21.57], [1.35, 10.02, 23.2], [4.15, 9.92, 22.95], [4.19, 13.82, 23.11], [1.51, 13.9, 22.85], [-0.04, 15.81, 24.28], [5.47, 11.85, 24.21], [2.62, 13.82, 24.41], [2.86, 9.9, 24.4], [2.84, 15.73, 24.85], [2.91, 11.94, 24.8], [0.91, 13.73, 25.26], [4.46, 9.89, 25.58], [1.26, 15.5, 38.32], [3.11, 15.5, 36.71], [1.25, 15.51, 35.12], [3.11, 15.51, 33.51], [1.24, 15.5, 31.86], [3.07, 15.51, 30.25], [1.18, 15.55, 28.54], [2.96, 15.57, 27.04], [1.26, 2.82, 38.32], [3.11, 2.82, 36.71], [1.25, 2.82, 35.12], [3.11, 2.82, 33.51], [1.26, 2.8, 31.91], [3.14, 2.83, 30.28], [1.33, 2.86, 28.66], [3.21, 2.98, 27.0], [4.04, 1.23, 38.32], [0.32, 1.23, 36.71], [4.04, 1.24, 35.12], [0.32, 1.24, 33.51], [4.04, 1.22, 31.88], [0.3, 1.24, 30.28], [3.96, 1.23, 28.59], [0.24, 1.48, 27.19], [1.26, 5.99, 38.32], [3.11, 5.99, 36.71], [1.25, 5.99, 35.12], [3.11, 5.99, 33.51], [1.26, 5.99, 31.94], [3.17, 5.99, 30.37], [1.32, 6.0, 28.88], [3.02, 5.98, 27.23], [4.04, 4.4, 38.32], [0.32, 4.4, 36.71], [4.04, 4.41, 35.12], [0.32, 4.41, 33.51], [4.05, 4.39, 31.93], [0.32, 4.39, 30.36], [4.1, 4.43, 28.65], [0.45, 4.55, 27.3], [1.26, 9.16, 38.32], [3.11, 9.16, 36.71], [1.25, 9.16, 35.12], [3.11, 9.17, 33.51], [1.26, 9.18, 31.92], [3.13, 9.16, 30.32], [1.33, 9.14, 28.68], [3.27, 9.16, 27.14], [4.04, 7.57, 38.32], [0.32, 7.58, 36.71], [4.04, 7.58, 35.12], [0.32, 7.58, 33.51], [4.05, 7.59, 31.93], [0.31, 7.6, 30.37], [4.08, 7.55, 28.66], [0.44, 7.46, 27.32], [1.26, 12.33, 38.32], [3.11, 12.33, 36.71], [1.25, 12.34, 35.12], [3.11, 12.34, 33.51], [1.24, 12.35, 31.88], [3.08, 12.35, 30.28], [1.22, 12.24, 28.59], [3.02, 12.24, 27.07], [4.04, 10.75, 38.32], [0.32, 10.75, 36.71], [4.04, 10.75, 35.12], [0.32, 10.75, 33.51], [4.04, 10.77, 31.9], [0.31, 10.74, 30.31], [4.0, 10.78, 28.67], [0.22, 10.52, 27.2], [4.04, 13.92, 38.32], [0.32, 13.92, 36.71], [4.04, 13.92, 35.12], [0.32, 13.92, 33.51], [4.04, 13.93, 31.86], [0.3, 13.92, 30.25], [3.98, 13.93, 28.49], [0.38, 13.83, 27.14]], "largest_force_eV_per_A": 0.038}, "notes_on_the_results": {"warnings": ["BaSrTi₂O₆'s bare levels, and so the dipole, are those of its partly filled plane, and may be far from a real surface's. So may the line-up, where the crystals hardly bond.", "The Fermi level has reached r²SCAN's own conduction band, whose carriers hold it back, so the barriers are less sure. The edges are read just behind the relaxed atoms."]}, "run_times": ["structure search with the learned potential PET-MAD and D3 (220 atoms): 436 s on 16 vCPUs (Intel Xeon).", "r²SCAN+rVV10 potentials and edges of a bulk crystal in our DFT code (10 atoms): 10 s on 16 vCPUs (AMD EPYC).", "HSE06 band edges of a bulk crystal in our DFT code (10 atoms): 11 s on 16 vCPUs (AMD EPYC).", "r²SCAN+rVV10 relaxation of a slab in our DFT code, 7 runs (80 to 220 atoms): 93 to 3,805 s each on 16 vCPUs (Intel Xeon).", "r²SCAN+rVV10 single point of a slab in our DFT code, 2 runs (220 atoms): 324 to 481 s each on 60 vCPUs (Intel Xeon).", "r²SCAN+rVV10 single point of a slab in our DFT code, 3 runs (80 to 140 atoms): 21 to 336 s each on 16 vCPUs (AMD EPYC, Intel Xeon)."]}